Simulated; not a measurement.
{"formula": "Hf2Mo3B4", "space_group": "Pnma", "property": "orbital make-up of the electronic states", "method": {"name": "r²SCAN, with Löwdin's projections of the states", "program": "our DFT code", "known_error": "In our tests on 61 crystals, our DFT code and VASP agreed within 0.05 eV on a centre and 1 point on a share nine times in ten, but another choice of orbitals often changes a share by 10 to 60% of itself, and typically moves a centre by 0.1 eV, or by 0.3 for an early metal's d and 0.7 for a metal's p."}, "notes": ["Our DFT code projects the states on free atoms' orbitals, made orthogonal by Löwdin's method, and our own script averages over energy, so counts and shares are approximate.", "A shell's centre is the mean energy of the middle 80% of its filled states, over all its element's atoms, and its marks are the means around their 10% and 90% points. Its count includes its share of the bonds, so a formally empty shell has one too.", "Energies are from the Fermi level, and states are counted down to −17 eV. A shell may have gaps between its marks, so its centre is a mean and needn't be a level. Weight in a distant band can pull a mark far out, and the centre too.", "Densities of states are of both spins, and are converged to about 5%, except beside narrow peaks and in dips. Those at the Fermi level are averaged over about 0.1 eV, so beside a steep edge they take in its tail.", "The rest of the states lies in shells that aren't named, such as most elements' outer s, or in no orbital, as between the atoms. Most metals' empty p shells aren't projected on, so their neighbours' counts and shares take in part of that weight.", "These states are calculated without spin–orbit coupling, which would split Hf 5d."], "values": {"filled_shells": {"Hf 5d": {"electrons_per_atom": 2.9, "centre_eV": -3.1, "lower_mark_eV": -7.5, "upper_mark_eV": -1.0}, "Mo 4d": {"electrons_per_atom": 5.1, "centre_eV": -3.22, "lower_mark_eV": -6.7, "upper_mark_eV": -1.1}, "B 2p": {"electrons_per_atom": 2.5, "centre_eV": -3.82, "lower_mark_eV": -7.1, "upper_mark_eV": -1.7}}, "states_at_the_fermi_level_per_eV_per_atom": 0.22, "mean_states_per_eV_per_atom_in_ranges_from_the_fermi_level": {"−1.5 to 0 eV": 0.32, "−0.3 to 0 eV": 0.18, "0 to 0.3 eV": 0.32, "0 to 1.5 eV": 0.38}, "shares_at_the_fermi_level_percent": {"Mo 4d": 61, "Hf 5d": 23, "B 2p": 11, "the rest": 4}, "states_at_the_fermi_level_per_eV_per_atom_of_its_element": {"Hf 5d": 0.23, "Mo 4d": 0.4, "B 2p": 0.055}}, "structure": {"cell": {"a": 5.964, "b": 11.738, "c": 6.182}, "sites": [["Hf", "8d", 0.0277, 0.1, 0.1737], ["Mo", "4c", 0.354, 0.25, 0.9972], ["Mo", "8d", 0.1748, 0.1221, 0.6816], ["B", "4c", 0.2389, 0.25, 0.3929], ["B", "4c", 0.462, 0.25, 0.6099], ["B", "8d", 0.1375, 0.538, 0.4745]], "relaxed_in": "r²SCAN", "starting_structure": "a guess, made by putting other elements into another crystal's structure, and relaxing or resizing it with learned potentials"}, "ground_state": {"method": "r²SCAN", "program": "our DFT code", "energy_above_hull_meV_per_atom": 0, "magnetic_order": "none"}, "notes_on_the_results": {"notes": ["Within 1.5 eV of the Fermi level the density of states, per eV and atom and averaged over about 0.1 eV, is highest (0.61) at the lower end of that range. Within 1.5 eV of the Fermi level it is lowest (0.17) at −0.30 eV."]}, "run_times": {"this_property": ["Our DFT code, r²SCAN single point with density of states (36 atoms, 108 k-points, 726-point k-mesh for the density of states): 5.8 min on 16 vCPUs (Intel Xeon)."]}}